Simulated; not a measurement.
{"material": "amorphous Sb₂₃Ge₁₃Se₆₄", "family": "chalcogenide glasses", "design": {"Ge": 13, "As": 0, "Sb": 23, "Si": 0, "Ga": 0, "chalcogens": {"Se": 100}}, "nominal_atomic_percent": {"Sb": 23, "Ge": 13, "Se": 64.0}, "method": "One small cell of this glass, which a learned potential quenched from the melt. r²SCAN-D3 in the DFT code relaxed the atoms without spin, in a cell whose volume the potential had set, and HSE06 was run on the result. A gap lies between a cell's highest filled and lowest empty levels at Γ. The gap without tail states leaves about four orbitals per hundred atoms out of each band. The formation energy is from the elements' crystals, with no correction. The quench is many orders of magnitude faster than any real melt's, and the glass has no hydrogen or pores, so a deposited film may be denser or lighter. This composition may crystallise or unmix when it is really melted. In tests r²SCAN-D3 lowered the potential's resting cells by 20 to 75 meV/atom, so the potential's structures are approximate.", "check_against_measurements": "None of these values has been checked against measurements.", "atoms_in_the_cell": {"Ge": 10, "Sb": 18, "Se": 50}, "shows_crystalline_order": false, "formation_energy_ev_per_atom": -0.179, "relaxation": {"converged": true, "steps": 15, "energy_change_ev": -2.253, "largest_force_left_ev_per_angstrom": 0.054}, "structure_from_the_learned_potential": {"cubic_cell_side_angstrom": 13.438, "positions_angstrom": {"Ge": [[11.491, 4.454, 4.042], [7.392, 7.383, 11.221], [9.669, 10.67, 8.425], [6.248, 0.675, 2.427], [9.044, 1.573, 13.247], [12.882, 12.064, 6.625], [11.904, 10.996, 3.031], [3.436, 3.604, 11.764], [9.77, 5.423, 11.849], [2.342, 0.449, 7.534]], "Sb": [[12.701, 2.422, 6.773], [2.02, 7.162, 8.846], [4.688, 2.842, 5.798], [7.817, 3.576, 4.429], [12.59, 6.92, 6.101], [5.733, 0.387, 12.242], [2.846, 2.857, 1.883], [0.852, 9.116, 1.274], [3.411, 6.433, 5.243], [2.035, 12.947, 11.043], [9.101, 10.735, 12.571], [5.729, 8.96, 3.958], [4.159, 10.628, 0.569], [9.487, 9.222, 4.575], [6.397, 10.846, 7.579], [3.275, 6.833, 12.879], [11.712, 7.608, 9.732], [12.322, 2.815, 0.599]], "Se": [[5.472, 4.369, 3.558], [11.655, 0.265, 7.779], [11.871, 6.503, 12.1], [7.53, 0.962, 4.39], [3.356, 4.714, 7.166], [0.282, 5.131, 4.58], [1.54, 1.535, 9.481], [4.802, 4.712, 13.335], [6.971, 3.589, 6.861], [11.026, 4.791, 1.747], [10.665, 0.899, 1.347], [7.065, 2.426, 0.891], [7.922, 8.066, 2.857], [7.089, 9.759, 11.246], [11.083, 2.224, 4.73], [4.196, 8.562, 9.599], [1.588, 11.63, 7.609], [4.666, 0.455, 7.252], [10.201, 5.872, 5.464], [5.234, 8.276, 0.653], [8.157, 8.912, 7.864], [3.908, 0.719, 2.975], [8.865, 6.139, 9.746], [10.1, 3.048, 11.633], [4.472, 12.317, 10.461], [0.486, 8.976, 9.89], [8.375, 13.192, 11.74], [10.793, 10.588, 10.557], [1.846, 6.479, 1.553], [12.839, 5.573, 8.4], [13.317, 12.409, 4.317], [1.638, 5.024, 11.328], [1.941, 8.294, 6.436], [5.287, 6.615, 10.317], [0.47, 2.01, 2.515], [11.843, 8.625, 3.447], [5.691, 7.467, 6.075], [2.683, 10.338, 2.686], [4.647, 3.187, 9.747], [6.589, 2.19, 10.541], [6.62, 11.18, 5.018], [2.774, 1.544, 12.861], [11.521, 10.127, 6.95], [1.459, 1.555, 5.624], [8.311, 12.55, 8.041], [9.658, 11.554, 3.351], [2.112, 9.726, 12.502], [12.679, 11.313, 0.848], [8.127, 6.39, 13.264], [6.667, 11.956, 1.557]]}}, "structure_relaxed_by_dft": {"cubic_cell_side_angstrom": 13.438, "positions_angstrom": {"Ge": [[11.415, 4.521, 4.04], [7.4, 7.513, 11.313], [9.662, 10.653, 8.568], [6.263, 0.459, 2.243], [9.165, 1.483, 13.289], [12.756, 12.013, 6.615], [11.88, 10.911, 3.079], [3.666, 4.042, 11.47], [9.722, 5.414, 11.877], [2.385, 0.588, 7.42]], "Sb": [[12.777, 2.494, 6.597], [2.136, 7.246, 8.894], [4.773, 2.616, 5.679], [7.686, 3.546, 4.147], [12.663, 6.966, 6.11], [4.764, 0.444, 12.204], [3.174, 3.15, 1.623], [1.096, 9.22, 1.913], [3.633, 6.308, 5.332], [1.063, 12.771, 10.254], [9.265, 10.936, 12.592], [5.637, 8.737, 4.12], [4.43, 10.598, 0.523], [9.305, 9.385, 4.576], [6.388, 10.476, 7.698], [3.326, 6.812, 0.054], [11.736, 7.552, 9.672], [12.517, 3.007, 0.579]], "Se": [[5.354, 4.49, 3.431], [11.554, 0.318, 7.537], [11.88, 6.413, 12.015], [7.136, 0.958, 4.391], [3.202, 4.441, 7.039], [0.233, 5.032, 4.681], [1.357, 1.715, 9.258], [5.117, 4.771, 13.14], [7.027, 3.511, 6.656], [11.094, 4.885, 1.732], [11.017, 0.919, 1.182], [7.18, 2.285, 0.911], [7.806, 8.232, 2.802], [7.224, 9.918, 11.335], [11.107, 2.246, 4.633], [4.029, 8.819, 10.059], [1.494, 11.729, 7.834], [4.666, 0.426, 7.397], [10.132, 5.925, 5.415], [5.456, 8.176, 0.702], [8.359, 8.766, 7.966], [3.906, 0.643, 2.304], [8.683, 6.059, 9.856], [9.963, 3.04, 11.638], [3.54, 12.164, 10.633], [0.465, 8.985, 9.829], [8.48, 13.261, 11.713], [10.952, 10.675, 10.585], [2.087, 6.081, 2.069], [12.971, 5.62, 8.404], [0.141, 11.976, 4.415], [1.904, 5.594, 11.558], [1.956, 8.156, 6.365], [5.501, 6.975, 9.981], [0.735, 2.242, 2.407], [11.551, 8.581, 3.406], [5.851, 7.352, 6.327], [3.104, 10.67, 2.737], [4.692, 3.362, 9.477], [6.182, 1.974, 10.664], [6.552, 10.96, 5.15], [2.676, 2.023, 12.463], [11.443, 10.109, 7.015], [1.463, 1.421, 5.444], [8.166, 12.405, 8.181], [9.77, 11.778, 3.551], [1.928, 9.015, 12.927], [12.956, 11.195, 1.0], [8.252, 6.548, 13.349], [6.722, 11.631, 1.662]]}}, "run_times": ["a learned potential's quench at 0.5 K/ps in LAMMPS, 4 melts to a run, 4 runs (400 atoms): 7,168 to 7,198 s each on 4 vCPUs (AMD EPYC).", "a learned potential's quench of 6 small cells in LAMMPS (78 atoms): 289 s on 4 vCPUs (AMD EPYC).", "r²SCAN-D3 relaxation, 6 runs (78 to 80 atoms): 125 to 429 s each on 16 vCPUs (AMD EPYC, Intel Xeon).", "r²SCAN-D3 single point, 6 runs (78 to 80 atoms): 16 to 20 s each on 16 vCPUs (AMD EPYC, Intel Xeon).", "HSE06 single point, 6 runs (78 to 80 atoms): 28 to 48 s each on 16 vCPUs (AMD EPYC)."]}